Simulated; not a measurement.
{"material": "R-3m AgScO₂(01-12) on Pnma Ca₂GeO₄(101)", "family": "junctions of semiconductors and insulators", "design": {"substrate": "Ca2GeO4", "film": "AgScO2", "fit": 1}, "method": "One abrupt interface between two stoichiometric slabs in vacuum, at 0 K, with the film strained to the substrate. Indices are on the axes of each space group's standard setting. Each crystal was relaxed beforehand in r²SCAN+rVV10 in VASP. The learned potential PET-MAD ranked its faces and endings, and with D3 chose the arrangement, and but for magnetic metals and some other magnets set the film's thinning and inner displacements and each slab's far face, which DFT holds as they are. r²SCAN+rVV10 in our DFT code (PAW, 480 eV, dipole correction) relaxed up to 6 Å on each side of the interface, and the same atoms of each slab alone, for up to three pairs of endings. The values are those of the pair with the highest work of separation less the cost of its two cuts, which is the potential's less what the bare slabs gain in DFT. Band edges are those of the unstrained bulk crystals in HSE06, plus any spin–orbit shift from r²SCAN in VASP, lined up by the atoms' potentials in each slab's middle, and followed to the interface along any field there.", "check_against_measurements": {"summary": "The valence offsets were compared with published measurements on 103 pairs, whatever face was measured, and the conduction offsets on 40, many of them derived from measured gaps. They were 0.91 and 0.93 eV off (root mean square). Half of the valence offsets were within 0.38 eV, but 19 missed by over 1 eV, and the worst by 3.9 eV. Sorted afterwards, those with a face that is said to be made neutral by a partly filled plane, or with a warning of a field, did no better than predicting no change, and those with a gap of over 6 eV were about 1.2 eV off. The work and the dipole are unchecked. About a fifth of the library was added after this comparison: most of its magnets, ordered alloys and semimetals, every crystal of over 24 atoms, and those with Pr, Nd or a noble gas.", "properties": {"valence offset": {"bar": "missed, with a mean error in a change of 0.92 eV, against a bar of 0.35 and 1.76 for predicting no change", "least_change_taken_as_resolved": "0.95 eV"}, "conduction offset": {"bar": "missed, with a mean error in a change of 0.70 eV, against a bar of 0.35 and 1.42 for predicting no change", "least_change_taken_as_resolved": "0.95 eV"}}}, "known_limit": "Our DFT code often warns that a k-mesh, which is shifted off Γ, lacks the crystal's symmetry. For 107 bulk crystals with that warning, the HSE06 gaps were within 0.1 eV of VASP's. Its effect on the slabs is untested.", "warnings": ["Only those faces of Ca₂GeO₄ that have small cells were tried, so it may have one of lower energy.", "Nothing tests how far the two crystals would react in time, or whether this interface could be grown. Other faces, endings or oxygen contents can give very different values."], "caution": "Some of these results are doubtful; see the notes after them.", "substrate": {"formula": "Ca2GeO4", "space_group": "Pnma", "lattice_lengths_A": [11.354, 6.769, 5.237], "face": "(101)", "cells_in_the_ending": 1, "outer_planes_before_relaxing": "Ca₂, O₃ at 0.6 Å, Ca₂O at 1.3 Å, GeO₂ at 1.6 Å (the cut goes through a plane of Ca₄, and leaves it partly filled, with Ca₂)", "on_the_relaxed_bare_face": "each element's outermost atom lies at a depth of 0.0 Å for Ca, 0.3 Å for O and 1.1 Å for Ge", "hse06_gap_eV": 5.45, "r2scan_rvv10_gap_without_spin_orbit_coupling_eV": 4.23, "spin_orbit_coupling_included": true, "bare_ionisation_energy_eV": 5.49, "bare_electron_affinity_eV": 0.03}, "film": {"formula": "AgScO2", "space_group": "R-3m", "lattice_lengths_A": [3.199, 3.199, 18.572], "face": "(01-12)", "cells_in_the_ending": 1, "outer_planes_before_relaxing": "O, AgSc at 0.6 Å, O at 1.2 Å, O at 2.7 Å", "on_the_relaxed_bare_face": "each element's outermost atom lies at a depth of 0.0 Å for O, 0.5 Å for Ag and 0.5 Å for Sc", "note": "The lattice lengths are the unstrained crystal's, and the bare levels the strained film's.", "hse06_gap_eV": 3.52, "r2scan_rvv10_gap_without_spin_orbit_coupling_eV": 2.52, "spin_orbit_coupling_included": true, "bare_ionisation_energy_eV": 5.9, "bare_electron_affinity_eV": 2.38}, "fit": "4 cells of AgScO₂(01-12) on 1 of Ca₂GeO₄(101), with [01-1-1] along [010], in 84.6 Å² and 224 atoms; the film is strained by +4.8% and −2.3% in the plane and −1.3% along its normal", "values": {"valence_offset_eV": 0.65, "conduction_offset_eV": -1.28, "work_of_separation_J_per_m2": 1.13, "shortest_distance_across_A": 2.02, "interface_dipole_eV": 1.07, "alignment": "straddling (type I), with the lower conduction edge in AgScO₂ and the higher valence edge in AgScO₂"}, "standard_errors": {}, "definitions": {"valence_offset_eV": "The film's valence edge less the substrate's.", "conduction_offset_eV": "The film's conduction edge less the substrate's.", "work_of_separation_J_per_m2": "The energy to part the interface into two relaxed slabs, with the film still strained.", "shortest_distance_across_A": "The shortest distance between an atom of the substrate and one of the film.", "interface_dipole_eV": "How far joining raises the film's levels against the substrate's, from where a common vacuum level puts them."}, "search": ["the learned potential PET-MAD, with D3's dispersion, relaxed 32 placings, and has a work of separation of 1.24 J/m² for this one", "Ca₂GeO₄ ends, before relaxing and in one cell of its face, in Ca₂, O₃ at 0.6 Å, Ca₂O at 1.3 Å, GeO₂ at 1.6 Å (the cut goes through a plane of Ca₄, and leaves it partly filled, with Ca₂)", "AgScO₂ ends, before relaxing and in one cell of its face, in O, AgSc at 0.6 Å, O at 1.2 Å, O at 2.7 Å"], "other_endings": [], "bonding": "shortest distance across 2.02 Å (Sc–O, the film's atom first); contacts within 1.17 times their covalent radii and 0.7 Å of both atoms' shortest: Sc–O 2.4 per nm² at 2.02–2.11 Å, O–Ca 4.7 per nm² at 2.42–2.66 Å, Ag–Ca 2.4 per nm² at 2.74–2.82 Å", "structure": {"cell_A": [[6.769, 0.0, 0.0], [0.0, 12.504, 0.0], [0.0, 0.0, 50.4]], "symbols": "Ca Ca O O O O Ca Ca O O Ge O O Ge Ge O O Ge O O Ca Ca O O O O Ca Ca Ca Ca O O O O Ca Ca O O Ge O O Ge Ge O O Ge O O Ca Ca O O O O Ca Ca Ca Ca O O O O Ca Ca O O Ge O O Ge Ge O O Ge O O Ca Ca O O O O Ca Ca Ca Ca O O O O Ca Ca O O Ge O O Ge Ge O O Ge O O Ca Ca O O O O Ca Ca O Ag Sc O O Ag Sc O O Ag Sc O O Ag Sc O O Ag Sc O O Ag Sc O O Ag Sc O O Ag Sc O O Ag Sc O O Ag Sc O O Ag Sc O O Ag Sc O O Ag Sc O O Ag Sc O O Ag Sc O O Ag Sc O O Ag Sc O O Ag Sc O O Ag Sc O O Ag Sc O O Ag Sc O O Ag Sc O O Ag Sc O O Ag Sc O O Ag Sc O O Ag Sc O O Ag Sc O O Ag Sc O", "substrate_atoms": 112, "positions_from_the_learned_potential_A": [[0.32, 3.78, 7.17], [6.44, 10.45, 7.17], [3.22, 12.42, 7.48], [0.24, 0.03, 7.45], [1.69, 5.33, 7.53], [5.29, 4.87, 7.93], [5.0, 0.87, 8.38], [5.07, 7.02, 8.56], [5.12, 9.33, 8.51], [1.43, 10.27, 8.37], [1.76, 12.03, 8.31], [3.73, 2.65, 9.12], [6.49, 2.7, 8.99], [1.7, 5.99, 9.12], [5.06, 3.75, 9.29], [3.09, 7.0, 9.54], [0.32, 7.03, 9.52], [5.06, 10.13, 10.06], [5.1, 11.91, 10.03], [1.72, 0.13, 10.0], [1.73, 2.52, 10.27], [1.67, 8.89, 10.23], [1.68, 4.82, 10.47], [5.08, 4.58, 10.84], [3.64, 9.83, 11.06], [6.46, 9.8, 11.1], [0.02, 5.94, 11.64], [0.04, 12.14, 11.59], [3.38, 12.17, 11.6], [3.36, 5.93, 11.65], [3.1, 1.98, 12.2], [0.29, 1.98, 12.18], [1.69, 7.42, 12.29], [5.08, 7.03, 12.76], [5.08, 3.03, 12.9], [5.08, 9.31, 12.98], [5.08, 11.73, 13.17], [1.69, 12.33, 13.2], [1.69, 1.61, 13.2], [3.68, 4.85, 13.74], [6.48, 4.85, 13.74], [1.69, 8.16, 13.86], [5.08, 5.88, 14.12], [3.09, 9.19, 14.24], [0.29, 9.19, 14.24], [5.08, 12.43, 14.77], [5.08, 1.71, 14.78], [1.69, 2.31, 14.81], [1.69, 4.73, 15.0], [1.69, 11.01, 15.08], [1.69, 7.01, 15.22], [5.08, 6.64, 15.69], [3.68, 12.05, 15.8], [6.48, 12.05, 15.8], [0.0, 8.12, 16.37], [0.0, 1.86, 16.37], [3.38, 1.86, 16.37], [3.38, 8.12, 16.37], [3.09, 4.18, 16.94], [0.29, 4.18, 16.94], [1.69, 9.59, 17.04], [5.08, 9.23, 17.52], [5.08, 5.22, 17.66], [5.08, 11.51, 17.73], [5.08, 1.42, 17.93], [1.69, 2.02, 17.96], [1.69, 3.8, 17.96], [3.68, 7.05, 18.5], [6.48, 7.05, 18.5], [1.69, 10.36, 18.61], [5.08, 8.07, 18.88], [3.09, 11.38, 18.99], [0.29, 11.38, 18.99], [5.08, 2.12, 19.53], [5.08, 3.91, 19.53], [1.69, 4.5, 19.56], [1.69, 6.92, 19.76], [1.69, 0.7, 19.83], [1.69, 9.2, 19.97], [5.06, 8.86, 20.43], [3.69, 1.72, 20.55], [6.48, 1.74, 20.54], [6.75, 10.35, 21.1], [6.75, 4.06, 21.12], [3.38, 4.04, 21.16], [3.36, 10.3, 21.19], [3.07, 6.34, 21.61], [0.27, 6.34, 21.58], [1.68, 11.82, 21.8], [5.04, 11.38, 22.45], [5.08, 7.29, 22.39], [5.16, 1.22, 22.48], [5.08, 3.63, 22.71], [1.66, 4.24, 22.7], [1.65, 6.03, 22.63], [3.76, 9.06, 23.29], [6.57, 9.15, 23.09], [1.75, 0.03, 23.42], [5.17, 10.05, 23.64], [3.13, 1.15, 23.73], [0.33, 0.98, 23.8], [5.01, 4.34, 24.33], [4.93, 6.09, 24.31], [1.65, 6.86, 24.13], [1.65, 9.12, 24.38], [1.6, 2.87, 24.52], [2.24, 11.28, 24.55], [5.41, 10.6, 25.29], [3.52, 3.94, 25.23], [6.39, 3.82, 25.26], [3.07, 6.12, 25.57], [3.99, 12.35, 25.4], [6.12, 8.71, 43.23], [4.08, 8.71, 42.81], [0.52, 10.27, 42.76], [1.98, 8.71, 42.47], [0.45, 10.27, 40.74], [5.16, 10.28, 40.27], [1.82, 8.71, 40.35], [3.11, 10.27, 39.82], [1.46, 8.72, 38.28], [6.15, 8.7, 37.73], [2.77, 10.26, 37.73], [4.07, 8.68, 37.17], [2.29, 10.28, 35.66], [0.21, 10.26, 35.1], [3.6, 8.7, 35.1], [4.9, 10.24, 34.55], [3.12, 11.85, 33.03], [1.04, 8.7, 32.48], [4.43, 10.26, 32.48], [5.73, 8.68, 31.93], [4.02, 10.26, 30.37], [1.9, 10.19, 30.02], [5.35, 8.71, 29.83], [6.65, 10.24, 29.35], [5.09, 11.97, 27.71], [2.94, 11.75, 27.93], [6.37, 10.29, 27.15], [0.99, 8.74, 26.67], [6.12, 5.58, 43.23], [4.08, 5.58, 42.81], [0.52, 7.15, 42.76], [1.98, 5.58, 42.47], [0.45, 7.15, 40.74], [5.16, 7.15, 40.27], [1.82, 5.58, 40.35], [3.11, 7.15, 39.82], [1.46, 5.59, 38.28], [6.15, 5.57, 37.73], [2.77, 7.14, 37.73], [4.07, 5.55, 37.17], [2.29, 7.16, 35.66], [0.21, 7.14, 35.1], [3.6, 5.57, 35.1], [4.9, 7.12, 34.55], [3.12, 8.72, 33.03], [1.04, 5.57, 32.48], [4.43, 7.14, 32.48], [5.73, 5.55, 31.93], [4.1, 7.09, 30.37], [2.04, 7.19, 30.02], [5.53, 5.56, 29.88], [0.02, 7.19, 29.42], [5.1, 8.63, 27.72], [2.99, 8.79, 27.44], [6.67, 7.12, 27.39], [1.25, 5.63, 27.11], [6.12, 2.46, 43.23], [4.08, 2.46, 42.81], [0.52, 4.02, 42.76], [1.98, 2.46, 42.47], [0.45, 4.02, 40.74], [5.16, 4.03, 40.27], [1.82, 2.46, 40.35], [3.11, 4.02, 39.82], [1.46, 2.47, 38.28], [6.15, 2.45, 37.73], [2.77, 4.01, 37.73], [4.07, 2.43, 37.17], [2.29, 4.03, 35.66], [0.21, 4.01, 35.1], [3.6, 2.45, 35.1], [4.9, 3.99, 34.55], [3.12, 5.59, 33.03], [1.04, 2.45, 32.48], [4.43, 4.01, 32.48], [5.73, 2.43, 31.93], [4.09, 4.02, 30.36], [1.98, 3.87, 30.16], [5.42, 2.46, 29.86], [0.0, 3.98, 29.47], [5.29, 5.58, 27.75], [3.13, 5.28, 28.18], [6.68, 4.01, 27.25], [1.24, 2.41, 26.95], [6.12, 11.84, 43.23], [4.08, 11.84, 42.81], [0.52, 0.89, 42.76], [1.98, 11.84, 42.47], [0.45, 0.9, 40.74], [5.16, 0.9, 40.27], [1.82, 11.84, 40.35], [3.11, 0.9, 39.82], [1.46, 11.85, 38.28], [6.15, 11.82, 37.73], [2.77, 0.88, 37.73], [4.07, 11.81, 37.17], [2.29, 0.91, 35.66], [0.21, 0.88, 35.1], [3.6, 11.83, 35.1], [4.9, 0.86, 34.55], [3.12, 2.47, 33.03], [1.04, 11.82, 32.48], [4.43, 0.88, 32.48], [5.73, 11.81, 31.93], [4.1, 0.88, 30.39], [2.04, 0.89, 30.08], [5.41, 11.81, 29.87], [0.01, 0.87, 29.54], [5.33, 2.4, 27.77], [3.27, 2.45, 27.39], [0.03, 0.91, 27.52], [1.0, 11.73, 27.17]], "relaxed_positions_A": [[0.32, 3.78, 7.17], [6.44, 10.45, 7.17], [3.22, 12.42, 7.48], [0.24, 0.03, 7.45], [1.69, 5.33, 7.53], [5.29, 4.87, 7.93], [5.0, 0.87, 8.38], [5.07, 7.02, 8.56], [5.12, 9.33, 8.51], [1.43, 10.27, 8.37], [1.76, 12.03, 8.31], [3.73, 2.65, 9.12], [6.49, 2.7, 8.99], [1.7, 5.99, 9.12], [5.06, 3.75, 9.29], [3.09, 7.0, 9.54], [0.32, 7.03, 9.52], [5.06, 10.13, 10.06], [5.1, 11.91, 10.03], [1.72, 0.13, 10.0], [1.73, 2.52, 10.27], [1.67, 8.89, 10.23], [1.68, 4.82, 10.47], [5.08, 4.58, 10.84], [3.64, 9.83, 11.06], [6.46, 9.8, 11.1], [0.02, 5.94, 11.64], [0.04, 12.14, 11.59], [3.38, 12.17, 11.6], [3.36, 5.93, 11.65], [3.1, 1.98, 12.2], [0.29, 1.98, 12.18], [1.69, 7.42, 12.29], [5.08, 7.03, 12.76], [5.08, 3.03, 12.9], [5.08, 9.31, 12.98], [5.08, 11.73, 13.17], [1.69, 12.33, 13.2], [1.69, 1.61, 13.2], [3.68, 4.85, 13.74], [6.48, 4.85, 13.74], [1.69, 8.16, 13.86], [5.08, 5.88, 14.12], [3.09, 9.19, 14.24], [0.29, 9.19, 14.24], [5.08, 12.43, 14.77], [5.08, 1.71, 14.78], [1.69, 2.31, 14.81], [1.69, 4.73, 15.0], [1.69, 11.01, 15.08], [1.69, 7.01, 15.22], [5.08, 6.64, 15.69], [3.68, 12.05, 15.8], [6.48, 12.05, 15.8], [0.0, 8.12, 16.37], [0.0, 1.86, 16.37], [3.38, 1.86, 16.37], [3.38, 8.12, 16.37], [3.09, 4.18, 16.94], [0.29, 4.18, 16.94], [1.69, 9.59, 17.04], [5.08, 9.23, 17.52], [5.08, 5.22, 17.66], [5.08, 11.51, 17.73], [5.08, 1.42, 17.93], [1.69, 2.02, 17.96], [1.69, 3.8, 17.96], [3.68, 7.05, 18.5], [6.48, 7.05, 18.5], [1.69, 10.36, 18.61], [5.08, 8.07, 18.88], [3.09, 11.38, 18.99], [0.29, 11.38, 18.99], [5.08, 2.12, 19.53], [5.08, 3.91, 19.53], [1.69, 4.5, 19.56], [1.69, 6.92, 19.76], [1.69, 0.7, 19.83], [1.69, 9.2, 19.97], [5.05, 8.86, 20.43], [3.7, 1.72, 20.56], [6.48, 1.73, 20.55], [6.74, 10.34, 21.09], [6.75, 4.06, 21.1], [3.37, 4.03, 21.15], [3.36, 10.3, 21.18], [3.06, 6.33, 21.61], [0.26, 6.33, 21.58], [1.66, 11.8, 21.83], [5.03, 11.38, 22.5], [5.07, 7.28, 22.37], [5.16, 1.22, 22.45], [5.09, 3.62, 22.7], [1.65, 4.23, 22.7], [1.64, 6.02, 22.63], [3.76, 9.03, 23.3], [6.58, 9.13, 23.08], [1.74, 0.0, 23.45], [5.18, 10.02, 23.64], [3.1, 1.16, 23.7], [0.3, 0.93, 23.85], [5.01, 4.33, 24.32], [4.93, 6.08, 24.3], [1.64, 6.86, 24.13], [1.66, 9.12, 24.38], [1.6, 2.85, 24.51], [2.28, 11.27, 24.58], [5.43, 10.54, 25.29], [3.52, 3.92, 25.21], [6.39, 3.8, 25.26], [3.06, 6.1, 25.56], [4.1, 12.36, 25.29], [6.17, 8.7, 43.23], [4.13, 8.7, 42.8], [0.57, 10.26, 42.75], [2.03, 8.7, 42.46], [0.49, 10.26, 40.73], [5.21, 10.27, 40.26], [1.87, 8.7, 40.34], [3.16, 10.26, 39.81], [1.51, 8.71, 38.27], [6.2, 8.69, 37.72], [2.82, 10.25, 37.72], [4.12, 8.67, 37.17], [2.34, 10.27, 35.65], [0.26, 10.25, 35.1], [3.65, 8.69, 35.1], [4.95, 10.23, 34.55], [3.17, 11.83, 33.03], [1.09, 8.69, 32.48], [4.48, 10.25, 32.48], [5.78, 8.67, 31.92], [4.05, 10.25, 30.37], [1.95, 10.21, 29.96], [5.38, 8.69, 29.82], [6.68, 10.22, 29.35], [5.12, 11.95, 27.71], [2.98, 11.78, 27.81], [6.4, 10.27, 27.14], [1.01, 8.72, 26.68], [6.17, 5.57, 43.23], [4.13, 5.57, 42.8], [0.57, 7.13, 42.75], [2.03, 5.57, 42.46], [0.49, 7.14, 40.73], [5.21, 7.14, 40.26], [1.87, 5.57, 40.34], [3.16, 7.13, 39.81], [1.51, 5.58, 38.27], [6.2, 5.56, 37.72], [2.82, 7.12, 37.72], [4.12, 5.54, 37.17], [2.34, 7.15, 35.65], [0.26, 7.12, 35.1], [3.65, 5.56, 35.1], [4.95, 7.1, 34.55], [3.17, 8.71, 33.03], [1.09, 5.56, 32.48], [4.48, 7.12, 32.48], [5.78, 5.54, 31.92], [4.12, 7.09, 30.37], [2.06, 7.18, 29.99], [5.55, 5.55, 29.87], [0.04, 7.18, 29.41], [5.12, 8.61, 27.73], [3.02, 8.77, 27.42], [6.68, 7.1, 27.37], [1.26, 5.62, 27.11], [6.17, 2.45, 43.23], [4.13, 2.45, 42.8], [0.57, 4.01, 42.75], [2.03, 2.45, 42.46], [0.49, 4.01, 40.73], [5.21, 4.01, 40.26], [1.87, 2.45, 40.34], [3.16, 4.01, 39.81], [1.51, 2.46, 38.27], [6.2, 2.44, 37.72], [2.82, 4.0, 37.72], [4.12, 2.42, 37.17], [2.34, 4.02, 35.65], [0.26, 4.0, 35.1], [3.65, 2.44, 35.1], [4.95, 3.98, 34.55], [3.17, 5.58, 33.03], [1.09, 2.44, 32.48], [4.48, 4.0, 32.48], [5.78, 2.42, 31.92], [4.12, 4.01, 30.37], [2.01, 3.86, 30.13], [5.44, 2.44, 29.85], [0.04, 3.97, 29.47], [5.3, 5.57, 27.75], [3.15, 5.28, 28.17], [6.7, 4.0, 27.24], [1.26, 2.4, 26.95], [6.17, 11.82, 43.23], [4.13, 11.82, 42.8], [0.57, 0.88, 42.75], [2.03, 11.82, 42.46], [0.49, 0.88, 40.73], [5.21, 0.89, 40.26], [1.87, 11.82, 40.34], [3.16, 0.88, 39.81], [1.51, 11.83, 38.27], [6.2, 11.81, 37.72], [2.82, 0.87, 37.72], [4.12, 11.79, 37.17], [2.34, 0.89, 35.65], [0.26, 0.87, 35.1], [3.65, 11.81, 35.1], [4.95, 0.85, 34.55], [3.17, 2.46, 33.03], [1.09, 11.81, 32.48], [4.48, 0.87, 32.48], [5.78, 11.79, 31.92], [4.12, 0.87, 30.39], [2.07, 0.88, 30.04], [5.43, 11.79, 29.85], [0.04, 0.86, 29.53], [5.35, 2.39, 27.76], [3.29, 2.44, 27.37], [0.05, 0.89, 27.5], [1.02, 11.71, 27.19]], "largest_force_eV_per_A": 0.053}, "notes_on_the_results": {"warnings": ["Ca₂GeO₄'s bare levels, and so the dipole, are those of its partly filled plane, and may be far from a real surface's. So may the line-up, where the crystals hardly bond."]}, "run_times": ["structure search with the learned potential PET-MAD and D3 (224 atoms): 926 s on 16 vCPUs (AMD EPYC).", "r²SCAN+rVV10 potentials and edges of a bulk crystal in our DFT code, 2 runs (4 to 28 atoms): 5 to 8 s each on 16 vCPUs (AMD EPYC).", "HSE06 band edges of a bulk crystal in our DFT code (28 atoms): 22 s on 60 vCPUs (AMD EPYC).", "HSE06 band edges of a bulk crystal in our DFT code (4 atoms): 9 s on 16 vCPUs (AMD EPYC).", "r²SCAN+rVV10 relaxation of a slab in our DFT code, 3 runs (112 to 224 atoms): 251 to 3,476 s each on 16 vCPUs (Intel Xeon).", "r²SCAN+rVV10 single point of a slab in our DFT code, 3 runs (112 to 224 atoms): 89 to 458 s each on 16 vCPUs (Intel Xeon)."]}